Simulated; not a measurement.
{"property": "ideal shear strength", "host": "AlN", "host_structure": "wurtzite", "load": "shear on (1 0 -1 0) along [-1 2 -1 0]", "guest": "Sb on 1 of 8 N sites", "cell": "Al8N7Sb", "series": ["The ideal strength of wurtzite AlN in shear on (1 0 -1 0) along [-1 2 -1 0], with a guest on 1 of 8 N sites", "The ideal strength of wurtzite AlN in shear on (1 0 -1 0) along [-1 2 -1 0], by its share of Sb on N sites"], "definition": "The crystal's (1 0 -1 0) planes, whose normal is z, are sheared evenly towards [-1 2 -1 0], which is x, with its atoms and the other five stresses relaxed. The guests form an ordered, neutral superlattice, whether or not so much would dissolve. Its planes of guests can set the peak, so a random solution's strength may be quite different. The ideal strength is the first peak of the true stress against the engineering strain, along a path that keeps the cell's periodicity and the symmetry that the load leaves. It is an upper bound for a crystal with no defects, and real ones usually fail far below it.", "method": "r²SCAN, PBEsol and RPBE each relaxed the crystal and followed its own path, in VASP 6.6.1 (a patched build), in a cell of 16 atoms with 576 k-points and Gaussian smearing of 0.1 eV. All values are from plane waves to 600 eV and the PAW datasets Al, N_GW_new and Sb_d_GW. Stresses were corrected for the basis's Pulay stress. An optimiser of ours relaxed whatever the load's symmetry leaves free, until what was left should change the stress by about 1% or 0.02 GPa, though a point, even the peak, can be some 6% high where the crystal is about to give way. The highest point was then nudged, within that symmetry, and relaxed again more tightly. A fall of under 2% or 0.1 GPa isn't counted as a peak. The peak is the highest calculated point, so its strain can be off by half a step, and its stress can be about 2% low. HSE06 is a single point at r²SCAN's peak, on 18 k-points. Its stress is the slope of its energy along that path, with r²SCAN's change to the finer mesh added, so it only estimates its own peak. The runs had no spin. With no load, the cell was also relaxed from a shake, which found nothing over 0.015 eV lower. It was then relaxed with each unlike bond of the guest pulled open by 1 Å, which found nothing over 0.01 eV lower. The pure host's path, on its own usual k-mesh, was tested near its highest stress, and further back if it was unstable there. The test took the phonons by finite displacements (Phonopy), at the 8 wavevectors of a supercell of 32 atoms with 64 k-points, and long waves in every direction from the elastic constants under that stress. It misses instabilities at other wavevectors, and any that has healed by that strain. Wavevectors are in the conventional cell's reciprocal vectors. Gaps are those on the k-mesh. There is no spin–orbit coupling, zero-point motion or temperature.", "known_errors": "Values of this sort haven't been checked against measurements. In a sample of cases, a finer k-mesh with less smearing moved most peaks by under 1%, but several metals' by up to 7%. Where a curve pauses, the mesh can also decide whether that pause counts as the first peak, and so change the value severalfold. Single points in a second code, our DFT code, on the same structures gave most peak stresses within 2%, and all over 1 GPa within 6%. Where PBEsol's peak was estimated in the same way as HSE06's, as a test, it missed that functional's own by 1% at the median, but by over 10% in a few cases. ", "peak_stress_GPa": {"r2SCAN": 9.75, "PBEsol": 9.17, "RPBE": 8.36, "HSE06": 9.65}, "agreement": "The methods span 1.39 GPa, or 15% of their mean size.", "strain_at_the_peak_percent": {"r2SCAN": 19.2, "PBEsol": 21.9, "RPBE": 16.2}, "how_the_path_ends": {"r2SCAN, PBEsol and RPBE": "The stress passes through a smooth peak."}, "earlier_instability": "Whether a distortion that the path forbids sets in earlier wasn't tested. In r²SCAN, in the pure host, no tested phonon or long wave is clearly unstable at a strain of 21.0%, where the stress is 99% of its highest.", "pure_host_peak_stress_on_the_same_k_points_GPa": {"r2SCAN": 19.9, "PBEsol": 16.8, "RPBE": 18.0}, "change_from_the_pure_host_percent": {"r2SCAN": -51.0, "PBEsol": -45.4, "RPBE": -53.5}, "agreement_on_the_change": "The methods agree on the sign. They span 8.1 percentage points, or 16% of their mean size.", "unstrained_crystal": {"space_group": "P3m1 (156)", "conventional_cell_to_which_the_indices_refer_as_a_mean_over_the_supercell": {"r2SCAN": {"a_ang": 3.265, "c_ang": 5.23, "gamma": 120.0}, "PBEsol": {"a_ang": 3.266, "c_ang": 5.242, "gamma": 120.0}, "RPBE": {"a_ang": 3.308, "c_ang": 5.303, "gamma": 120.0}}, "volume_that_the_guest_adds_good_to_about_1_r2SCAN_ang3": 27.0, "structure_r2SCAN": {"cell_ang": [[0.0, 5.23, 0.0], [-3.265, 0.0, 5.655], [3.265, 0.0, 5.655]], "atoms_ang": ["Al -1.633 4.529 6.598", "Al -0.258 2.734 2.034", "N -0.107 4.596 1.947", "Al 1.633 5.297 6.606", "Al 0.258 2.734 7.690", "N 1.633 2.023 6.598", "N 0.107 4.596 7.602", "Al -0.007 5.297 3.766", "Al -1.633 2.734 4.415", "N 0.000 2.023 3.770", "N -1.633 4.596 4.590", "Al 0.007 5.297 9.422", "Al 1.633 2.679 4.713", "N 0.000 2.023 9.426", "N 1.633 4.669 4.713", "Sb -1.633 1.783 6.598"]}}, "path_r2SCAN": {"columns": ["strain_percent", "stress_GPa", "energy_meV_per_atom", "volume_change_percent", "strain_along_z_percent", "the_Al–N_bond_that_stretches_most_ang", "gap_eV"], "rows": ["0.0 | 0.0 | 0.0 | 0.0 | 0.0 | 1.996 | 1.35", "1.4 | 1.27 | 0.7 | 0.0 | 0.0 | 2.003 | 1.28", "3.5 | 3.17 | 4.2 | 0.0 | 0.1 | 2.014 | 1.18", "7.0 | 6.08 | 16.5 | -0.1 | 0.4 | 2.037 | 1.04", "10.5 | 8.44 | 35.9 | -0.2 | 1.0 | 2.068 | 0.95", "14.0 | 9.69 | 60.4 | -0.5 | 1.7 | 2.116 | 1.06", "17.5 | 9.71 | 86.3 | -0.8 | 2.5 | 2.189 | 1.44", "19.2 | 9.75 | 98.9 | -0.8 | 2.9 | 2.267 | 1.57", "20.1 | 9.69 | 105.1 | -0.7 | 3.1 | 2.332 | 1.61"]}, "path_PBEsol_strain_percent_and_stress_GPa": "0.0 0.0; 1.4 1.12; 3.5 2.78; 7.0 5.3; 10.5 7.21; 14.0 8.15; 15.8 8.25; 17.5 8.42; 21.0 9.08; 21.9 9.17; 22.3 9.12; 22.8 8.59", "path_RPBE_strain_percent_and_stress_GPa": "0.0 0.0; 1.4 1.12; 3.5 2.78; 7.0 5.32; 10.5 7.31; 14.0 8.33; 16.2 8.36; 17.5 8.33; 19.2 8.21", "at_the_highest_stress_r2SCAN": {"space_group": "P1 (1)", "stresses_xx_yy_zz_yz_xz_xy_GPa_tension_positive": [0.01, 0.0, 0.01, 0.0, 9.75, 0.0], "bonds_in_the_cell_with_their_lengths_unstrained_and_here_ang": ["1 Al–N: 2.00 to 2.27", "1 Al–N: 2.01 to 2.18", "1 Al–N: 1.99 to 2.14", "1 Al–N: 2.00 to 2.11", "1 Al–N: 1.99 to 2.07", "1 Al–N: 1.95 to 2.02", "1 Al–N: 2.01 to 2.07", "21 more sets", "1 Al–N: 2.00 to 1.93", "1 Al–N: 1.99 to 1.92", "1 Al–N: 2.01 to 1.90"], "structure": {"cell_ang": [[0.06, 5.175, 0.0], [-2.093, -0.02, 5.818], [4.27, -0.02, 5.818]], "atoms_ang": ["Al -0.175 4.512 6.685", "Al 0.269 2.640 1.988", "N 0.356 4.527 1.954", "Al 2.978 5.213 6.853", "Al 1.783 2.701 8.065", "N 3.065 1.966 6.876", "N 1.592 4.537 7.959", "Al 0.720 5.223 3.785", "Al -0.852 2.690 4.501", "N 0.674 1.958 3.666", "N -0.805 4.538 4.718", "Al 1.808 5.194 9.750", "Al 2.375 2.636 5.003", "N 1.768 1.958 9.777", "N 2.402 4.596 4.958", "Sb 0.118 1.806 6.553"]}}, "gaps_there_on_HSE06's_mesh_eV": {"HSE06": 2.03, "r2SCAN": 1.63}, "run_times": ["r²SCAN relaxation of the crystal, in VASP, 2 runs (4 atoms): 35 to 196 s each on 16 vCPUs (AMD EPYC).", "r²SCAN relaxations of the crystal with its guest, in VASP (16 atoms): 1,421 s on 32 vCPUs (AMD EPYC).", "r²SCAN relaxation of the crystal, in VASP, 2 runs (16 atoms): 906 to 3,072 s each on 32 vCPUs (AMD EPYC).", "r²SCAN relaxations along the path, in VASP, 6 runs (16 atoms): 1,426 to 6,844 s each on 32 vCPUs (AMD EPYC, Intel Xeon).", "r²SCAN relaxations along the path, in VASP, 4 runs (4 atoms): 451 to 1,229 s each on 16 vCPUs (AMD EPYC, Intel Xeon).", "r²SCAN phonons and stiffness of the unstrained crystal, in VASP (32 atoms): 849 s on 32 vCPUs (AMD EPYC).", "r²SCAN phonons and stiffness of the strained crystal, in VASP (32 atoms): 3,470 s on 32 vCPUs (AMD EPYC).", "HSE06 single point at the peak, in VASP (16 atoms): 1,036 s on 32 vCPUs (Intel Xeon).", "r²SCAN single point at the peak, in VASP (16 atoms): 30 s on 32 vCPUs (AMD EPYC).", "PBEsol relaxation of the crystal, in VASP (16 atoms): 174 s on 32 vCPUs (AMD EPYC).", "PBEsol relaxations along the path, in VASP, 5 runs (16 atoms): 1,225 to 1,801 s each on 32 vCPUs (AMD EPYC, Intel Xeon).", "PBEsol relaxation of the crystal, in VASP (4 atoms): 33 s on 16 vCPUs (AMD EPYC).", "PBEsol relaxations along the path, in VASP (4 atoms): 653 s on 16 vCPUs (AMD EPYC).", "RPBE relaxation of the crystal, in VASP (16 atoms): 252 s on 32 vCPUs (AMD EPYC).", "RPBE relaxations along the path, in VASP, 4 runs (16 atoms): 1,209 to 3,808 s each on 32 vCPUs (AMD EPYC).", "RPBE relaxation of the crystal, in VASP (4 atoms): 41 s on 16 vCPUs (Intel Xeon).", "RPBE relaxations along the path, in VASP (4 atoms): 674 s on 16 vCPUs (AMD EPYC)."]}